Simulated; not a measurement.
{"material": "P2₁/c Co₂Al₉(101) on P2₁/c NdCuS₂(001)", "family": "metals on semiconductors and insulators", "design": {"substrate": "NdCuS2", "film": "Co2Al9", "fit": 1}, "method": "One abrupt interface between two stoichiometric slabs in vacuum, at 0 K, with the film strained to the substrate. Indices are on the axes of each space group's standard setting. Each crystal was relaxed beforehand in r²SCAN+rVV10 in VASP. The learned potential PET-MAD ranked its faces and endings, and with D3 chose the arrangement, and but for magnetic metals and some other magnets set the film's thinning and inner displacements and each slab's far face, which DFT holds as they are. r²SCAN+rVV10 in our DFT code (PAW, 480 eV, dipole correction) relaxed up to 6 Å on each side of the interface, and the same atoms of each slab alone, for up to three pairs of endings. The values are those of the pair with the highest work of separation less the cost of its two cuts, which is the potential's less what the bare slabs gain in DFT. That pair's bare film is then compared, by its shape, with a table, made once beforehand, of the substrates that this library's calculations relaxed for the same cut of its face. Here the most like of them lies clearly above the lowest in a cell that tiles this one, of those with no more paired anions. So the film is also started from that lowest slab, strained to fit, and relaxed and run in the same way as the search's. It ends 0.29 J/m² lower, so the work of separation, the film's bare levels and the dipole are that film's. Band edges are those of the unstrained bulk crystals in HSE06, plus any spin–orbit shift, lined up by the atoms' potentials in each slab's middle, and followed to the interface along any field there. The spin–orbit shifts of NdCuS₂ are from r²SCAN in VASP.", "check_against_measurements": {"summary": "The barriers were compared with published measurements on 249 pairs, whatever face was measured and with a pair's two barriers related by its measured gap, and were 0.45 eV off for electrons and 0.53 for holes (root mean square), with the largest misses on wide gaps. Their differences between two substrates under one metal beat predicting none, though for electrons only narrowly without the gaps of over 5 eV, but those between two metals on one substrate didn't: they were 0.44 eV off against 0.38, though 70% of those measured at 0.2 eV or more had the right sign. The works were compared with those of 62 pairs, mostly from liquid drops on ceramics or glass and then raised by 28% (the median by which the solid metals' calculated surface energies exceed their liquids' measured surface tensions), and were 0.76 J/m² too high on average, most of all on nitrides, SiC and diamond, and their differences were worse than predicting none (1.04 against 0.54 J/m²). The dipole is unchecked. Where two metals' barriers were calculated to differ by 0.65 eV or more, the measured difference was typically a third of that, so a ranking of metals is the calculation's, and may not hold in real contacts. The 25 electron barriers that were calculated at 0.6 eV or less, with 1.5 eV or more for holes, were 0.5 eV too low on average. About a fifth of the library was added after this comparison: most of its magnets, ordered alloys and semimetals, every crystal of over 24 atoms, and those with Pr, Nd or a noble gas. Eleven electron barriers with those metals, seven of them Cr's, were then 0.77 eV off, or 0.43 without Cr on BN, which was 2.2 eV too low. Three more were stopped unfinished.", "properties": {"electron barrier": {"bar": "missed, with an error in a change of substrate of 0.63 eV, against a bar of 0.40 and 1.31 for predicting no change", "least_change_taken_as_resolved": "0.65 eV"}, "hole barrier": {"bar": "missed, with an error in a change of substrate of 0.80 eV, against a bar of 0.40 and 1.71 for predicting no change", "least_change_taken_as_resolved": "0.8 eV"}}, "failed": {"a barrier's change between two metals on one substrate": "an error of 0.44 eV, against a bar of 0.40 and 0.38 for predicting no change", "work of separation": "an error in a change of 1.04 J/m², against a bar of 0.45 and 0.54 for predicting no change"}}, "known_limit": "Against measurements of liquid metals on crystals with a gap, this method's works of separation did worse than predicting no change. They are those of ideal, clean faces, and can be many times the measured ones, above all on diamond, SiC and nitrides.", "warnings": ["The 4f electrons of Nd are held in the core, as for a trivalent atom, by pslibrary's PAW files with an added f projector that was set by agreement with VASP.", "In real NdCuS₂, 4f levels can lie inside this gap, which may then be narrower, and neither code has them.", "Nothing tests how far the two crystals would react in time, or whether this interface could be grown. Other faces, endings or oxygen contents can give very different values."], "caution": "Some of these results are doubtful; see the notes after them.", "substrate": {"formula": "NdCuS2", "space_group": "P2_1/c", "lattice_lengths_A": [6.496, 7.172, 6.826], "face": "(001)", "cells_in_the_ending": 1, "outer_planes_before_relaxing": "S, Cu at 0.4 Å, NdS at 1.4 Å, NdS at 1.9 Å (the cut goes through a plane of S₂, and leaves it partly filled, with S)", "on_the_relaxed_bare_face": "each element's outermost atom lies at a depth of 0.0 Å for S, 1.3 Å for Nd and 1.3 Å for Cu", "hse06_gap_eV": 2.07, "r2scan_rvv10_gap_without_spin_orbit_coupling_eV": 1.39, "spin_orbit_coupling_included": true, "bare_ionisation_energy_eV": 5.76, "bare_electron_affinity_eV": 3.69}, "film": {"formula": "Co2Al9", "space_group": "P2_1/c", "lattice_lengths_A": [6.127, 6.216, 8.448], "face": "(101)", "cells_in_the_ending": 1, "outer_planes_before_relaxing": "Co, Al at 0.5 Å, CoAl at 1.0 Å, Al₂ at 1.3 Å", "on_the_relaxed_bare_face": "each element's outermost atom lies at a depth of 0.0 Å for Al and 0.3 Å for Co", "note": "The lattice lengths are the unstrained crystal's, and the bare levels the strained film's.", "bare_work_function_eV": 4.33}, "fit": "2 cells of Co₂Al₉(101) on 3 of NdCuS₂(001), with [010] along [100], in 139.8 Å² and 278 atoms; the film is strained by +4.5% and −1.1% in the plane and −0.9% along its normal", "values": {"electron_barrier_eV": 0.81, "hole_barrier_eV": 1.26, "work_of_separation_J_per_m2": 1.16, "shortest_distance_across_A": 2.21, "interface_dipole_eV": -0.16}, "standard_errors": {}, "definitions": {"electron_barrier_eV": "The substrate's conduction edge less the Fermi level.", "hole_barrier_eV": "The Fermi level less the substrate's valence edge.", "work_of_separation_J_per_m2": "The energy to part the interface into two relaxed slabs, with the film still strained.", "shortest_distance_across_A": "The shortest distance between an atom of the substrate and one of the film.", "interface_dipole_eV": "How far joining raises the film's levels against the substrate's, from where a common vacuum level puts them."}, "search": ["the learned potential PET-MAD, with D3's dispersion, relaxed 96 placings of 3 pairs of endings, and has a work of separation of 1.53 J/m² for this one, against its own bare slabs", "NdCuS₂ ends, before relaxing and in one cell of its face, in S, Cu at 0.4 Å, NdS at 1.4 Å, NdS at 1.9 Å (the cut goes through a plane of S₂, and leaves it partly filled, with S)", "Co₂Al₉ ends, before relaxing and in one cell of its face, in Co, Al at 0.5 Å, CoAl at 1.0 Å, Al₂ at 1.3 Å", "the potential has no spin, and was given La in place of Nd"], "other_endings": ["with Co₂Al₉ ending in Al, CoAl at 0.5 Å, Al₂ at 0.8 Å, Al₂ at 1.2 Å, the search's own cells rank 0.13 J/m² behind in the same DFT, and that pair was taken no further", "with Co₂Al₉ ending in CoAl, Al₂ at 0.4 Å, Al₂ at 0.7 Å, Al₂ at 1.1 Å, the search's own cells rank 0.18 J/m² behind in the same DFT, and that pair was taken no further"], "bonding": "shortest distance across 2.21 Å (Co–S, the film's atom first); contacts within 1.17 times their covalent radii and 0.7 Å of both atoms' shortest: Co–S 3.6 per nm² at 2.21–2.42 Å, Al–S 4.3 per nm² at 2.34–2.39 Å, Co–Cu 2.1 per nm² at 2.40–2.80 Å, Al–Cu 7.9 per nm² at 2.46–2.74 Å, Al–Nd 3.6 per nm² at 3.26–3.74 Å", "structure": {"cell_A": [[6.496, 0.0, 0.0], [0.0, 21.516, 0.0], [0.0, 0.0, 50.4]], "symbols": "S Cu Nd S S Nd Cu S S Cu Nd S S Nd Cu S S Cu Nd S S Nd Cu S S Cu Nd S S Nd Cu S S Cu Nd S S Nd Cu S S Cu Nd S S Nd Cu S S Cu Nd S S Nd Cu S S Cu Nd S S Nd Cu S S Cu Nd S S Nd Cu S S Cu Nd S S Nd Cu S S Cu Nd S S Nd Cu S S Cu Nd S S Nd Cu S S Cu Nd S S Nd Cu S S Cu Nd S S Nd Cu S S Cu Nd S S Nd Cu S S Cu Nd S S Nd Cu S S Cu Nd S S Nd Cu S S Cu Nd S S Nd Cu S S Cu Nd S S Nd Cu S S Cu Nd S S Nd Cu S S Cu Nd S S Nd Cu S Al Al Al Al Al Al Al Al Co Al Co Al Al Al Al Al Al Al Al Co Al Co Al Al Al Al Al Al Al Al Co Al Co Al Al Al Al Al Al Al Al Co Al Co Al Al Al Al Al Al Al Al Co Al Co Al Al Al Al Al Al Al Al Co Al Co Al Al Al Al Al Al Al Al Co Al Co Al Al Al Al Al Al Al Al Co Al Co Al Al Al Al Al Al Al Al Co Al Co Al Al Al Al Al Al Al Al Co Al Co", "substrate_atoms": 168, "positions_from_the_learned_potential_A": [[2.6, 5.08, 7.36], [0.97, 4.68, 8.91], [1.93, 0.26, 8.7], [5.82, 6.42, 8.98], [0.25, 2.6, 9.14], [4.3, 4.09, 9.34], [5.62, 1.14, 10.48], [3.4, 1.67, 10.64], [2.24, 5.56, 10.8], [6.48, 6.02, 11.19], [1.38, 3.18, 12.13], [5.27, 4.41, 12.36], [6.37, 0.83, 12.7], [3.78, 6.82, 12.85], [5.13, 2.46, 13.83], [2.91, 1.97, 14.22], [1.79, 5.2, 14.24], [6.06, 4.71, 14.63], [0.92, 0.37, 15.57], [4.82, 6.35, 15.74], [5.91, 2.76, 16.1], [3.31, 3.96, 16.27], [4.66, 1.12, 17.21], [2.44, 1.62, 17.6], [1.32, 5.56, 17.62], [5.59, 6.05, 18.01], [0.45, 3.22, 18.95], [4.35, 4.41, 19.12], [5.44, 0.83, 19.48], [2.84, 6.8, 19.65], [4.19, 2.46, 20.59], [1.97, 1.97, 20.98], [0.85, 5.2, 21.0], [5.12, 4.71, 21.39], [6.48, 0.37, 22.33], [3.88, 6.35, 22.5], [4.97, 2.76, 22.86], [2.37, 3.96, 23.03], [3.72, 1.12, 23.97], [1.5, 1.62, 24.36], [0.38, 5.56, 24.38], [4.65, 6.05, 24.77], [6.01, 3.24, 25.75], [3.41, 4.42, 25.93], [4.51, 0.83, 26.27], [1.89, 6.82, 26.44], [3.31, 2.43, 27.5], [1.08, 1.97, 27.79], [6.35, 5.31, 27.86], [4.16, 4.77, 28.15], [5.49, 0.5, 29.14], [2.98, 6.33, 29.31], [4.1, 2.89, 29.66], [1.42, 3.99, 29.75], [3.29, 1.61, 31.54], [0.81, 1.66, 31.15], [2.6, 12.25, 7.36], [0.97, 11.85, 8.91], [1.93, 7.43, 8.7], [5.82, 13.6, 8.98], [0.25, 9.77, 9.14], [4.3, 11.27, 9.34], [5.62, 8.31, 10.48], [3.4, 8.84, 10.64], [2.24, 12.73, 10.8], [6.48, 13.19, 11.19], [1.38, 10.35, 12.13], [5.27, 11.58, 12.36], [6.37, 8.0, 12.7], [3.78, 13.99, 12.85], [5.13, 9.63, 13.83], [2.91, 9.14, 14.22], [1.79, 12.37, 14.24], [6.06, 11.88, 14.63], [0.92, 7.54, 15.57], [4.82, 13.52, 15.74], [5.91, 9.93, 16.1], [3.31, 11.13, 16.27], [4.66, 8.3, 17.21], [2.44, 8.79, 17.6], [1.32, 12.73, 17.62], [5.59, 13.22, 18.01], [0.45, 10.39, 18.95], [4.35, 11.58, 19.12], [5.44, 8.0, 19.48], [2.84, 13.97, 19.65], [4.19, 9.63, 20.59], [1.97, 9.14, 20.98], [0.85, 12.37, 21.0], [5.12, 11.88, 21.39], [6.48, 7.54, 22.33], [3.88, 13.52, 22.5], [4.97, 9.93, 22.86], [2.37, 11.13, 23.03], [3.72, 8.3, 23.97], [1.5, 8.79, 24.36], [0.38, 12.73, 24.38], [4.65, 13.22, 24.77], [6.02, 10.4, 25.77], [3.41, 11.58, 25.88], [4.52, 8.0, 26.25], [1.89, 13.96, 26.48], [3.21, 9.6, 27.33], [1.04, 9.14, 27.86], [6.39, 12.38, 27.91], [4.13, 11.95, 28.09], [5.47, 7.62, 29.27], [2.91, 13.46, 29.29], [4.15, 10.06, 29.47], [1.51, 11.1, 29.91], [3.07, 6.19, 31.53], [0.96, 8.57, 31.19], [2.6, 19.43, 7.36], [0.97, 19.02, 8.91], [1.93, 14.61, 8.7], [5.82, 20.77, 8.98], [0.25, 16.94, 9.14], [4.3, 18.44, 9.34], [5.62, 15.48, 10.48], [3.4, 16.01, 10.64], [2.24, 19.9, 10.8], [6.48, 20.36, 11.19], [1.38, 17.53, 12.13], [5.27, 18.75, 12.36], [6.37, 15.17, 12.7], [3.78, 21.17, 12.85], [5.13, 16.81, 13.83], [2.91, 16.31, 14.22], [1.79, 19.55, 14.24], [6.06, 19.05, 14.63], [0.92, 14.71, 15.57], [4.82, 20.69, 15.74], [5.91, 17.1, 16.1], [3.31, 18.3, 16.27], [4.66, 15.47, 17.21], [2.44, 15.96, 17.6], [1.32, 19.9, 17.62], [5.59, 20.39, 18.01], [0.45, 17.56, 18.95], [4.35, 18.76, 19.12], [5.44, 15.17, 19.48], [2.84, 21.15, 19.65], [4.19, 16.81, 20.59], [1.97, 16.31, 20.98], [0.85, 19.55, 21.0], [5.12, 19.05, 21.39], [6.48, 14.71, 22.33], [3.88, 20.69, 22.5], [4.97, 17.1, 22.86], [2.37, 18.3, 23.03], [3.72, 15.47, 23.97], [1.5, 15.96, 24.36], [0.38, 19.9, 24.38], [4.65, 20.39, 24.77], [6.04, 17.56, 25.79], [3.45, 18.79, 26.01], [4.5, 15.18, 26.25], [1.91, 21.16, 26.42], [3.25, 16.76, 27.47], [1.03, 16.3, 27.86], [6.46, 19.62, 27.93], [4.22, 19.12, 28.27], [5.39, 14.68, 29.19], [3.12, 20.57, 29.7], [4.16, 17.17, 29.6], [1.48, 18.24, 29.85], [3.54, 16.7, 31.7], [0.52, 15.75, 31.27], [3.8, 10.39, 43.04], [5.05, 2.14, 42.74], [3.09, 7.42, 42.7], [1.25, 9.3, 42.5], [4.61, 4.72, 42.41], [0.32, 6.52, 42.12], [1.64, 1.2, 42.18], [0.79, 3.81, 41.95], [5.99, 10.9, 41.87], [5.28, 8.74, 41.47], [4.54, 6.59, 40.99], [3.22, 2.99, 40.83], [2.32, 5.6, 40.52], [3.96, 11.02, 40.44], [6.06, 1.95, 40.19], [2.8, 8.33, 40.17], [0.64, 10.03, 39.87], [5.55, 4.64, 39.79], [0.01, 7.29, 39.53], [1.27, 3.66, 39.49], [2.03, 1.5, 38.96], [2.81, 10.08, 38.55], [4.06, 6.5, 38.52], [5.04, 9.12, 38.18], [3.38, 3.75, 38.16], [1.26, 5.45, 37.88], [4.51, 11.77, 37.84], [0.13, 2.71, 37.54], [1.81, 8.1, 37.5], [0.81, 10.7, 37.18], [6.08, 7.13, 37.14], [5.28, 4.96, 36.73], [4.5, 2.79, 36.22], [3.29, 9.96, 36.15], [2.29, 1.81, 35.98], [4.0, 7.19, 35.78], [6.06, 8.9, 35.52], [2.85, 4.49, 35.53], [0.71, 6.16, 35.24], [5.49, 11.57, 35.19], [6.44, 3.5, 34.87], [1.26, 10.59, 34.75], [2.06, 8.41, 34.45], [2.82, 6.27, 33.88], [4.09, 2.75, 33.75], [5.05, 5.3, 33.14], [3.36, 10.69, 33.41], [1.44, 1.74, 33.43], [4.39, 7.94, 32.97], [6.44, 9.78, 32.94], [1.77, 4.37, 33.0], [0.73, 6.81, 32.61], [6.22, 3.19, 32.51], [5.28, 12.05, 31.93], [4.55, 9.89, 31.57], [3.8, 21.15, 43.04], [5.05, 12.89, 42.74], [3.09, 18.18, 42.7], [1.25, 20.05, 42.5], [4.61, 15.48, 42.41], [0.32, 17.28, 42.12], [1.64, 11.96, 42.18], [0.79, 14.56, 41.95], [5.99, 0.14, 41.87], [5.28, 19.5, 41.47], [4.54, 17.35, 40.99], [3.22, 13.75, 40.83], [2.32, 16.36, 40.52], [3.96, 0.26, 40.44], [6.06, 12.71, 40.19], [2.8, 19.09, 40.17], [0.64, 20.79, 39.87], [5.55, 15.39, 39.79], [0.01, 18.05, 39.53], [1.27, 14.41, 39.49], [2.03, 12.26, 38.96], [2.81, 20.84, 38.55], [4.06, 17.26, 38.52], [5.04, 19.87, 38.18], [3.38, 14.5, 38.16], [1.26, 16.21, 37.88], [4.51, 1.01, 37.84], [0.13, 13.47, 37.54], [1.81, 18.85, 37.5], [0.77, 21.44, 37.17], [6.06, 17.89, 37.16], [5.28, 15.7, 36.74], [4.49, 13.54, 36.22], [3.25, 20.71, 36.16], [2.27, 12.56, 35.86], [3.93, 17.94, 35.85], [5.98, 19.64, 35.5], [2.8, 15.21, 35.59], [0.72, 16.88, 35.32], [5.45, 0.81, 35.2], [0.01, 14.16, 34.91], [1.17, 21.31, 34.72], [1.99, 19.14, 34.47], [2.75, 16.99, 33.96], [4.06, 13.43, 33.75], [4.94, 16.02, 33.72], [3.28, 21.33, 33.48], [1.2, 12.43, 33.24], [4.28, 18.66, 33.05], [6.49, 20.06, 32.75], [1.93, 15.0, 32.99], [0.61, 17.52, 32.83], [6.13, 14.14, 32.52], [5.46, 0.88, 32.47], [4.36, 20.57, 31.57]], "relaxed_positions_A": [[2.6, 5.08, 7.36], [0.97, 4.68, 8.91], [1.93, 0.26, 8.7], [5.82, 6.42, 8.98], [0.25, 2.6, 9.14], [4.3, 4.09, 9.34], [5.62, 1.14, 10.48], [3.4, 1.67, 10.64], [2.24, 5.56, 10.8], [6.48, 6.02, 11.19], [1.38, 3.18, 12.13], [5.27, 4.41, 12.36], [6.37, 0.83, 12.7], [3.78, 6.82, 12.85], [5.13, 2.46, 13.83], [2.91, 1.97, 14.22], [1.79, 5.2, 14.24], [6.06, 4.71, 14.63], [0.92, 0.37, 15.57], [4.82, 6.35, 15.74], [5.91, 2.76, 16.1], [3.31, 3.96, 16.27], [4.66, 1.12, 17.21], [2.44, 1.62, 17.6], [1.32, 5.56, 17.62], [5.59, 6.05, 18.01], [0.45, 3.22, 18.95], [4.35, 4.41, 19.12], [5.44, 0.83, 19.48], [2.84, 6.8, 19.65], [4.19, 2.46, 20.59], [1.97, 1.97, 20.98], [0.85, 5.2, 21.0], [5.12, 4.71, 21.39], [6.48, 0.37, 22.33], [3.88, 6.35, 22.5], [4.97, 2.76, 22.86], [2.37, 3.96, 23.03], [3.72, 1.12, 23.97], [1.5, 1.62, 24.36], [0.38, 5.56, 24.38], [4.65, 6.05, 24.77], [6.0, 3.24, 25.71], [3.4, 4.41, 25.85], [4.5, 0.82, 26.24], [1.88, 6.81, 26.42], [3.3, 2.4, 27.45], [1.06, 1.96, 27.72], [6.35, 5.29, 27.8], [4.13, 4.76, 28.08], [5.45, 0.5, 29.06], [2.93, 6.34, 29.22], [4.1, 2.91, 29.57], [1.44, 3.98, 29.64], [3.3, 1.62, 31.41], [0.84, 1.67, 31.0], [2.6, 12.25, 7.36], [0.97, 11.85, 8.91], [1.93, 7.43, 8.7], [5.82, 13.6, 8.98], [0.25, 9.77, 9.14], [4.3, 11.27, 9.34], [5.62, 8.31, 10.48], [3.4, 8.84, 10.64], [2.24, 12.73, 10.8], [6.48, 13.19, 11.19], [1.38, 10.35, 12.13], [5.27, 11.58, 12.36], [6.37, 8.0, 12.7], [3.78, 13.99, 12.85], [5.13, 9.63, 13.83], [2.91, 9.14, 14.22], [1.79, 12.37, 14.24], [6.06, 11.88, 14.63], [0.92, 7.54, 15.57], [4.82, 13.52, 15.74], [5.91, 9.93, 16.1], [3.31, 11.13, 16.27], [4.66, 8.3, 17.21], [2.44, 8.79, 17.6], [1.32, 12.73, 17.62], [5.59, 13.22, 18.01], [0.45, 10.39, 18.95], [4.35, 11.58, 19.12], [5.44, 8.0, 19.48], [2.84, 13.97, 19.65], [4.19, 9.63, 20.59], [1.97, 9.14, 20.98], [0.85, 12.37, 21.0], [5.12, 11.88, 21.39], [6.48, 7.54, 22.33], [3.88, 13.52, 22.5], [4.97, 9.93, 22.86], [2.37, 11.13, 23.03], [3.72, 8.3, 23.97], [1.5, 8.79, 24.36], [0.38, 12.73, 24.38], [4.65, 13.22, 24.77], [6.01, 10.41, 25.73], [3.41, 11.57, 25.81], [4.5, 7.99, 26.2], [1.91, 13.94, 26.47], [3.18, 9.62, 27.22], [1.0, 9.14, 27.77], [6.4, 12.36, 27.86], [4.15, 11.88, 28.08], [5.36, 7.66, 29.04], [2.92, 13.44, 29.19], [3.99, 9.98, 29.4], [1.51, 11.1, 29.83], [3.15, 6.19, 31.42], [0.53, 8.67, 31.1], [2.6, 19.43, 7.36], [0.97, 19.02, 8.91], [1.93, 14.61, 8.7], [5.82, 20.77, 8.98], [0.25, 16.94, 9.14], [4.3, 18.44, 9.34], [5.62, 15.48, 10.48], [3.4, 16.01, 10.64], [2.24, 19.9, 10.8], [6.48, 20.36, 11.19], [1.38, 17.53, 12.13], [5.27, 18.75, 12.36], [6.37, 15.17, 12.7], [3.78, 21.17, 12.85], [5.13, 16.81, 13.83], [2.91, 16.31, 14.22], [1.79, 19.55, 14.24], [6.06, 19.05, 14.63], [0.92, 14.71, 15.57], [4.82, 20.69, 15.74], [5.91, 17.1, 16.1], [3.31, 18.3, 16.27], [4.66, 15.47, 17.21], [2.44, 15.96, 17.6], [1.32, 19.9, 17.62], [5.59, 20.39, 18.01], [0.45, 17.56, 18.95], [4.35, 18.76, 19.12], [5.44, 15.17, 19.48], [2.84, 21.15, 19.65], [4.19, 16.81, 20.59], [1.97, 16.31, 20.98], [0.85, 19.55, 21.0], [5.12, 19.05, 21.39], [6.48, 14.71, 22.33], [3.88, 20.69, 22.5], [4.97, 17.1, 22.86], [2.37, 18.3, 23.03], [3.72, 15.47, 23.97], [1.5, 15.96, 24.36], [0.38, 19.9, 24.38], [4.65, 20.39, 24.77], [6.03, 17.56, 25.76], [3.44, 18.77, 25.96], [4.51, 15.16, 26.22], [1.91, 21.14, 26.4], [3.25, 16.73, 27.4], [1.01, 16.29, 27.79], [6.48, 19.63, 27.87], [4.25, 19.11, 28.24], [5.39, 14.66, 29.12], [3.11, 20.56, 29.6], [4.16, 17.14, 29.5], [1.52, 18.24, 29.74], [3.52, 16.69, 31.59], [0.54, 15.77, 31.14], [3.85, 10.41, 42.98], [5.1, 2.15, 42.68], [3.14, 7.44, 42.64], [1.3, 9.31, 42.44], [4.66, 4.74, 42.34], [0.37, 6.54, 42.06], [1.69, 1.22, 42.12], [0.84, 3.82, 41.88], [6.04, 10.92, 41.81], [5.33, 8.76, 41.4], [4.58, 6.61, 40.92], [3.27, 3.01, 40.77], [2.37, 5.62, 40.46], [4.01, 11.03, 40.38], [6.11, 1.97, 40.12], [2.85, 8.35, 40.1], [0.69, 10.05, 39.81], [5.6, 4.65, 39.73], [0.06, 7.31, 39.47], [1.32, 3.67, 39.43], [2.08, 1.51, 38.89], [2.86, 10.1, 38.48], [4.11, 6.51, 38.45], [5.09, 9.13, 38.12], [3.43, 3.76, 38.1], [1.31, 5.47, 37.82], [4.56, 11.78, 37.78], [0.18, 2.73, 37.47], [1.86, 8.11, 37.44], [0.88, 10.72, 37.12], [6.11, 7.13, 37.09], [5.33, 4.97, 36.62], [4.55, 2.81, 36.14], [3.36, 9.98, 36.06], [2.33, 1.81, 35.87], [4.02, 7.19, 35.72], [6.12, 8.89, 35.48], [2.87, 4.49, 35.44], [0.72, 6.19, 35.12], [5.57, 11.58, 35.14], [6.52, 3.49, 34.77], [1.36, 10.59, 34.71], [2.11, 8.43, 34.34], [2.84, 6.29, 33.8], [4.14, 2.73, 33.64], [5.1, 5.3, 33.13], [3.53, 10.67, 33.23], [1.45, 1.73, 33.3], [4.43, 7.91, 32.85], [6.45, 9.91, 33.03], [1.89, 4.36, 32.85], [0.78, 6.77, 32.46], [6.29, 3.2, 32.41], [5.32, 12.1, 31.65], [4.89, 9.78, 31.4], [3.85, 21.16, 42.98], [5.1, 12.91, 42.68], [3.14, 18.2, 42.64], [1.3, 20.07, 42.44], [4.66, 15.49, 42.34], [0.37, 17.3, 42.06], [1.69, 11.98, 42.12], [0.84, 14.58, 41.88], [6.04, 0.16, 41.81], [5.33, 19.52, 41.4], [4.58, 17.37, 40.92], [3.27, 13.76, 40.77], [2.37, 16.38, 40.46], [4.01, 0.27, 40.38], [6.11, 12.73, 40.12], [2.85, 19.11, 40.1], [0.69, 20.81, 39.81], [5.6, 15.41, 39.73], [0.06, 18.06, 39.47], [1.32, 14.43, 39.43], [2.08, 12.27, 38.89], [2.86, 20.86, 38.48], [4.11, 17.27, 38.45], [5.09, 19.89, 38.12], [3.43, 14.52, 38.1], [1.31, 16.22, 37.82], [4.56, 1.02, 37.78], [0.18, 13.48, 37.47], [1.86, 18.87, 37.44], [0.82, 21.45, 37.1], [6.1, 17.89, 37.1], [5.33, 15.72, 36.63], [4.56, 13.55, 36.16], [3.3, 20.71, 36.07], [2.33, 12.57, 35.76], [3.95, 17.96, 35.77], [6.06, 19.64, 35.41], [2.84, 15.21, 35.49], [0.77, 16.92, 35.23], [5.5, 0.81, 35.08], [0.08, 14.18, 34.8], [1.25, 21.32, 34.66], [2.06, 19.16, 34.27], [2.79, 16.98, 33.87], [4.18, 13.38, 33.66], [4.98, 15.99, 33.59], [3.36, 21.38, 33.4], [1.3, 12.43, 33.13], [4.36, 18.62, 32.92], [6.54, 20.11, 32.63], [1.99, 14.98, 32.85], [0.63, 17.54, 32.7], [6.21, 14.11, 32.42], [5.48, 0.92, 32.29], [4.4, 20.57, 31.49]], "largest_force_eV_per_A": 0.03}, "notes_on_the_results": {"warnings": ["NdCuS₂'s bare levels, and so the dipole, are those of its partly filled plane, and may be far from a real surface's. So may the line-up, where the crystals hardly bond.", "The joined cell has rearranged, moving an atom of Cu in NdCuS₂ by 2.2 Å, and another search could end elsewhere.", "The crystals have begun to react or mix, and the values include that. These atoms have lost at least half of their shortest bonds to their own crystal, and are bonded to the other: 2 Cu of NdCuS₂ (from S to Co), 1 S of NdCuS₂ (from Cu to Al) and 2 S of NdCuS₂ (from Cu to Co).", "Alone, the slab of Co₂Al₉ has rearranged, moving an atom of Co by 2.2 Å. Its bare levels are that slab's, and the work is measured against it.", "The joined cell is the search's own, and wasn't started again from the lower bare film, so it may not be the lowest. A lower one would have a higher work, and could have another line-up and dipole.", "The comparison with measurements had each search's own bare slabs and joined cell, so it doesn't test a work that is found this way."]}, "run_times": ["structure search with the learned potential PET-MAD and D3 (278 atoms): 1,080 s on 16 vCPUs (AMD EPYC).", "r²SCAN+rVV10 potentials and edges of a bulk crystal in our DFT code (16 atoms): 11 s on 16 vCPUs (Intel Xeon).", "HSE06 band edges of a bulk crystal in our DFT code (16 atoms): 49 s on 16 vCPUs (Intel Xeon).", "r²SCAN+rVV10 relaxation of a slab in our DFT code, 3 runs (278 atoms): 866 to 3,023 s each on 60 vCPUs (AMD EPYC, Intel Xeon).", "r²SCAN+rVV10 single point of a slab in our DFT code, 4 runs (168 to 278 atoms): 183 to 1,045 s each on 60 vCPUs (AMD EPYC, Intel Xeon).", "r²SCAN+rVV10 relaxation of a slab in our DFT code, 4 runs (110 to 168 atoms): 170 to 686 s each on 16 vCPUs (AMD EPYC, Intel Xeon).", "r²SCAN+rVV10 single point of a slab in our DFT code, 3 runs (110 atoms): 82 to 185 s each on 16 vCPUs (Intel Xeon).", "r²SCAN+rVV10 relaxation of the film that starts from the table's slab in our DFT code (110 atoms): 305 s on 16 vCPUs (Intel Xeon).", "r²SCAN+rVV10 single point of the film that starts from the table's slab in our DFT code (110 atoms): 297 s on 16 vCPUs (Intel Xeon).", "HSE06 band edges of NdCuS₂, at listed points and over the zone, in our DFT code (16 atoms): 18 s on 16 vCPUs (AMD EPYC)."]}